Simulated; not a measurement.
{"material": "Fd-3m YRh₂(110) on Cmc2₁ Si₂N₂O(110)", "family": "metals on semiconductors and insulators", "design": {"substrate": "Si2N2O", "film": "YRh2", "fit": 1}, "method": "One abrupt interface between two stoichiometric slabs in vacuum, at 0 K, with the film strained to the substrate. Indices are on the axes of each space group's standard setting. Each crystal was relaxed beforehand in r²SCAN+rVV10 in VASP. The learned potential PET-MAD ranked its faces and endings, and with D3 chose the arrangement, and but for magnetic metals and some other magnets set the film's thinning and inner displacements and each slab's far face, which DFT holds as they are. r²SCAN+rVV10 in our DFT code (PAW, 480 eV, dipole correction) relaxed up to 6 Å on each side of the interface, and the same atoms of each slab alone, for up to three pairs of endings. The values are those of the pair with the highest work of separation less the cost of its two cuts, which is the potential's less what the bare slabs gain in DFT. Band edges are those of the unstrained bulk crystals in HSE06, plus any spin–orbit shift from r²SCAN in VASP, lined up by the atoms' potentials in each slab's middle, and followed to the interface along any field there.", "check_against_measurements": {"summary": "The barriers were compared with published measurements on 249 pairs, whatever face was measured and with a pair's two barriers related by its measured gap, and were 0.45 eV off for electrons and 0.53 for holes (root mean square), with the largest misses on wide gaps. Their differences between two substrates under one metal beat predicting none, though for electrons only narrowly without the gaps of over 5 eV, but those between two metals on one substrate didn't: they were 0.44 eV off against 0.38, though 70% of those measured at 0.2 eV or more had the right sign. The works were compared with those of 62 pairs, mostly from liquid drops on ceramics or glass and then raised by 28% (the median by which the solid metals' calculated surface energies exceed their liquids' measured surface tensions), and were 0.76 J/m² too high on average, most of all on nitrides, SiC and diamond, and their differences were worse than predicting none (1.04 against 0.54 J/m²). The dipole is unchecked. Where two metals' barriers were calculated to differ by 0.65 eV or more, the measured difference was typically a third of that, so a ranking of metals is the calculation's, and may not hold in real contacts. The 25 electron barriers that were calculated at 0.6 eV or less, with 1.5 eV or more for holes, were 0.5 eV too low on average. About a fifth of the library was added after this comparison: most of its magnets, ordered alloys and semimetals, every crystal of over 24 atoms, and those with Pr, Nd or a noble gas. Eleven electron barriers with those metals, seven of them Cr's, were then 0.77 eV off, or 0.43 without Cr on BN, which was 2.2 eV too low. Three more were stopped unfinished.", "properties": {"electron barrier": {"bar": "missed, with an error in a change of substrate of 0.63 eV, against a bar of 0.40 and 1.31 for predicting no change", "least_change_taken_as_resolved": "0.65 eV"}, "hole barrier": {"bar": "missed, with an error in a change of substrate of 0.80 eV, against a bar of 0.40 and 1.71 for predicting no change", "least_change_taken_as_resolved": "0.8 eV"}}, "failed": {"a barrier's change between two metals on one substrate": "an error of 0.44 eV, against a bar of 0.40 and 0.38 for predicting no change", "work of separation": "an error in a change of 1.04 J/m², against a bar of 0.45 and 0.54 for predicting no change"}}, "known_limit": "Against measurements of liquid metals on crystals with a gap, this method's works of separation did worse than predicting no change. They are those of ideal, clean faces, and can be many times the measured ones, above all on diamond, SiC and nitrides.", "warnings": ["Nothing tests how far the two crystals would react in time, or whether this interface could be grown. Other faces, endings or oxygen contents can give very different values."], "caution": "Some of these results are doubtful; see the notes after them.", "substrate": {"formula": "Si2N2O", "space_group": "Cmc2_1", "lattice_lengths_A": [8.874, 5.489, 4.849], "face": "(110)", "cells_in_the_ending": 1, "outer_planes_before_relaxing": "SiN, O at 0.6 Å, N at 1.2 Å, Si₂ at 1.6 Å", "on_the_relaxed_bare_face": "each element's outermost atom lies at a depth of 0.0 Å for N, 0.4 Å for Si and 0.5 Å for O", "hse06_gap_eV": 6.65, "r2scan_rvv10_gap_without_spin_orbit_coupling_eV": 5.54, "spin_orbit_coupling_included": false, "bare_ionisation_energy_eV": 7.83, "bare_electron_affinity_eV": 1.18}, "film": {"formula": "YRh2", "space_group": "Fd-3m", "lattice_lengths_A": [7.482, 7.482, 7.482], "face": "(110)", "cells_in_the_ending": 1, "outer_planes_before_relaxing": "Y₂Rh₂, Rh₂ at 1.3 Å, Y₂Rh₂ at 2.6 Å", "on_the_relaxed_bare_face": "each element's outermost atom lies at a depth of 0.0 Å for Y and 0.1 Å for Rh", "note": "The lattice lengths are the unstrained crystal's, and the bare levels the strained film's.", "bare_work_function_eV": 3.66}, "fit": "2 cells of YRh₂(110) on 3 of Si₂N₂O(110), with [1-10] along [1-10], in 75.9 Å² and 180 atoms; the film is strained by −1.4% and −2.8% in the plane and +2.3% along its normal", "values": {"electron_barrier_eV": 3.09, "hole_barrier_eV": 3.56, "work_of_separation_J_per_m2": 2.51, "shortest_distance_across_A": 2.16, "interface_dipole_eV": -0.6}, "standard_errors": {}, "definitions": {"electron_barrier_eV": "The substrate's conduction edge less the Fermi level.", "hole_barrier_eV": "The Fermi level less the substrate's valence edge.", "work_of_separation_J_per_m2": "The energy to part the interface into two relaxed slabs, with the film still strained.", "shortest_distance_across_A": "The shortest distance between an atom of the substrate and one of the film.", "interface_dipole_eV": "How far joining raises the film's levels against the substrate's, from where a common vacuum level puts them."}, "search": ["the learned potential PET-MAD, with D3's dispersion, relaxed 32 placings of 3 pairs of endings, and has a work of separation of 2.48 J/m² for this one", "Si₂N₂O ends, before relaxing and in one cell of its face, in SiN, O at 0.6 Å, N at 1.2 Å, Si₂ at 1.6 Å", "YRh₂ ends, before relaxing and in one cell of its face, in Y₂Rh₂, Rh₂ at 1.3 Å, Y₂Rh₂ at 2.6 Å"], "other_endings": ["in the same DFT with YRh₂ ending in Rh₂, Y₂Rh₂ at 1.3 Å, Rh₂ at 2.6 Å, which ranks 0.22 J/m² behind: electron barrier 3.99 eV, hole barrier 2.66 eV, dipole −0.95 eV and work of separation 2.29 J/m², with a bare work function of 4.21 eV for YRh₂ and Rh–N nearest across (its joined cell's furthest atom, of Y, moved 0.74 Å)", "in the same DFT with YRh₂ ending in Rh, Y₂Rh₂ at 1.3 Å, Rh₂ at 2.6 Å (the cut goes through a plane of Rh₂, and leaves it partly filled, with Rh), which ranks 0.23 J/m² behind: electron barrier 3.91 eV, hole barrier 2.74 eV, dipole −1.06 eV and work of separation 2.25 J/m², with a bare work function of 4.03 eV for YRh₂ and Rh–N nearest across (its joined cell's furthest atom, of Y, moved 0.71 Å)"], "bonding": "shortest distance across 2.16 Å (Rh–N, the film's atom first); contacts within 1.17 times their covalent radii and 0.7 Å of both atoms' shortest: Rh–N 2.6 per nm² at 2.16–2.30 Å, Y–N 7.9 per nm² at 2.23–2.98 Å, Y–O 2.6 per nm² at 2.29–2.39 Å, Rh–Si 5.3 per nm² at 2.34–2.52 Å, Y–Si 4.0 per nm² at 2.74–3.06 Å", "structure": {"cell_A": [[0.0, 5.217, 0.0], [-14.547, 0.0, 0.0], [0.0, 0.0, 44.8]], "symbols": "N Si O N Si Si N O Si N N Si O N Si Si N O Si N N Si O N Si Si N O Si N N Si O N Si Si N O Si N N Si O N Si Si N O Si N N Si O N Si Si N O Si N N Si O N Si Si N O Si N N Si O N Si Si N O Si N N Si O N Si Si N O Si N N Si O N Si Si N O Si N N Si O N Si Si N O Si N N Si O N Si Si N O Si N Rh Rh Y Y Rh Rh Rh Rh Y Y Rh Rh Rh Rh Y Y Rh Rh Rh Rh Y Y Rh Rh Rh Rh Y Y Rh Rh Rh Rh Y Y Rh Rh Rh Rh Y Y Rh Rh Rh Rh Y Y Rh Rh Rh Rh Y Y Rh Rh Rh Rh Y Y Rh Rh", "substrate_atoms": 120, "positions_from_the_learned_potential_A": [[-8.97, 2.26, 6.92], [-7.47, 2.62, 7.34], [-6.88, 4.1, 7.45], [-6.52, 1.46, 8.08], [-4.82, 1.68, 8.32], [-7.27, 0.01, 8.6], [-8.95, 0.19, 8.89], [-9.48, 2.77, 9.55], [-4.85, 4.31, 10.0], [-6.53, 4.71, 10.06], [-8.95, 4.51, 11.54], [-7.28, 4.88, 11.61], [-7.02, 1.17, 12.14], [-6.52, 3.77, 12.7], [-4.85, 4.01, 13.01], [-7.27, 2.33, 13.25], [-8.95, 2.56, 13.57], [-9.44, 5.16, 14.13], [-4.85, 1.45, 14.66], [-6.52, 1.84, 14.73], [-8.95, 1.61, 16.2], [-7.27, 1.99, 16.27], [-7.02, 3.5, 16.8], [-6.52, 0.89, 17.37], [-4.85, 1.12, 17.68], [-7.27, 4.66, 17.92], [-8.95, 4.89, 18.24], [-9.44, 2.27, 18.8], [-4.84, 3.78, 19.34], [-6.51, 4.16, 19.38], [-8.93, 3.96, 20.84], [-7.25, 4.36, 20.91], [-6.86, 0.63, 21.43], [-6.53, 3.28, 22.04], [-4.88, 3.57, 22.43], [-7.23, 1.79, 22.51], [-8.94, 1.79, 22.61], [-9.56, 4.3, 23.45], [-5.03, 1.09, 24.3], [-6.67, 1.49, 24.08], [-4.12, 2.26, 6.92], [-2.62, 2.62, 7.34], [-2.03, 4.1, 7.45], [-1.67, 1.46, 8.08], [-14.52, 1.68, 8.32], [-2.42, 0.01, 8.6], [-4.1, 0.19, 8.89], [-4.63, 2.77, 9.55], [-0.0, 4.31, 10.0], [-1.68, 4.71, 10.06], [-4.1, 4.51, 11.54], [-2.43, 4.88, 11.61], [-2.17, 1.17, 12.14], [-1.68, 3.77, 12.7], [-0.0, 4.01, 13.01], [-2.43, 2.33, 13.25], [-4.1, 2.56, 13.57], [-4.59, 5.16, 14.13], [-0.0, 1.45, 14.66], [-1.68, 1.84, 14.73], [-4.1, 1.61, 16.2], [-2.43, 1.99, 16.27], [-2.17, 3.5, 16.8], [-1.68, 0.89, 17.37], [-0.0, 1.12, 17.68], [-2.43, 4.66, 17.92], [-4.1, 4.89, 18.24], [-4.59, 2.27, 18.8], [-0.02, 3.78, 19.31], [-1.68, 4.2, 19.42], [-4.11, 3.93, 20.93], [-2.45, 4.42, 20.96], [-2.43, 0.79, 21.37], [-1.67, 3.35, 22.12], [-14.52, 3.5, 22.35], [-2.48, 1.85, 22.62], [-4.11, 2.22, 23.21], [-4.69, 4.78, 23.59], [-0.01, 1.02, 24.13], [-1.66, 1.17, 23.89], [-13.82, 2.26, 6.92], [-12.32, 2.62, 7.34], [-11.73, 4.1, 7.45], [-11.37, 1.46, 8.08], [-9.67, 1.68, 8.32], [-12.12, 0.01, 8.6], [-13.8, 0.19, 8.89], [-14.33, 2.77, 9.55], [-9.7, 4.31, 10.0], [-11.38, 4.71, 10.06], [-13.8, 4.51, 11.54], [-12.13, 4.88, 11.61], [-11.87, 1.17, 12.14], [-11.37, 3.77, 12.7], [-9.7, 4.01, 13.01], [-12.12, 2.33, 13.25], [-13.8, 2.56, 13.57], [-14.29, 5.16, 14.13], [-9.7, 1.45, 14.66], [-11.37, 1.84, 14.73], [-13.8, 1.61, 16.2], [-12.12, 1.99, 16.27], [-11.87, 3.5, 16.8], [-11.37, 0.89, 17.37], [-9.7, 1.12, 17.68], [-12.12, 4.66, 17.92], [-13.8, 4.89, 18.24], [-14.29, 2.27, 18.8], [-9.69, 3.79, 19.3], [-11.36, 4.15, 19.39], [-13.8, 3.87, 20.84], [-12.14, 4.26, 20.91], [-11.95, 0.55, 21.49], [-11.38, 3.15, 22.02], [-9.68, 3.27, 22.21], [-12.05, 1.68, 22.65], [-13.67, 2.17, 23.09], [-14.0, 4.79, 23.28], [-9.46, 0.67, 23.85], [-11.17, 1.15, 24.06], [-5.02, 1.25, 37.88], [-1.77, 3.86, 37.88], [-2.36, 1.25, 36.93], [-4.44, 3.86, 36.93], [-7.04, 5.16, 36.66], [-7.04, 2.56, 36.66], [-1.62, 3.86, 35.34], [-5.18, 1.25, 35.34], [-6.1, 3.87, 34.07], [-7.97, 1.26, 34.06], [-3.4, 2.56, 34.03], [-3.4, 5.17, 34.03], [-5.22, 1.25, 32.66], [-1.58, 3.87, 32.66], [-2.48, 1.26, 31.31], [-4.32, 3.86, 31.31], [-7.04, 5.17, 31.31], [-7.04, 2.56, 31.31], [-1.64, 3.84, 29.92], [-5.32, 1.23, 29.8], [-6.09, 3.87, 28.56], [-7.9, 1.31, 28.47], [-3.48, 2.5, 28.53], [-3.48, 5.12, 28.5], [-5.14, 1.15, 26.76], [-1.58, 3.77, 27.27], [-2.3, 1.17, 26.04], [-4.45, 3.77, 25.76], [-7.73, 0.36, 25.53], [-7.1, 2.88, 25.83], [-12.3, 1.25, 37.88], [-9.04, 3.86, 37.88], [-9.64, 1.25, 36.93], [-11.71, 3.86, 36.93], [-14.31, 5.16, 36.66], [-14.31, 2.56, 36.66], [-8.89, 3.86, 35.34], [-12.46, 1.25, 35.34], [-13.38, 3.87, 34.07], [-0.7, 1.26, 34.06], [-10.67, 2.56, 34.03], [-10.67, 5.17, 34.03], [-12.49, 1.25, 32.66], [-8.86, 3.87, 32.66], [-9.75, 1.26, 31.31], [-11.6, 3.86, 31.31], [-14.31, 5.17, 31.31], [-14.31, 2.56, 31.31], [-8.75, 3.9, 29.91], [-12.46, 1.25, 30.05], [-13.24, 3.85, 28.56], [-0.68, 1.24, 28.76], [-10.66, 2.65, 28.79], [-10.62, 0.03, 28.66], [-12.59, 1.25, 27.5], [-8.83, 4.01, 27.27], [-10.23, 1.68, 26.29], [-12.27, 4.18, 24.66], [-14.28, 5.13, 26.19], [-14.22, 2.55, 26.09]], "relaxed_positions_A": [[-8.97, 2.26, 6.92], [-7.47, 2.62, 7.34], [-6.88, 4.1, 7.45], [-6.52, 1.46, 8.08], [-4.82, 1.68, 8.32], [-7.27, 0.01, 8.6], [-8.95, 0.19, 8.89], [-9.48, 2.77, 9.55], [-4.85, 4.31, 10.0], [-6.53, 4.71, 10.06], [-8.95, 4.51, 11.54], [-7.28, 4.88, 11.61], [-7.02, 1.17, 12.14], [-6.52, 3.77, 12.7], [-4.85, 4.01, 13.01], [-7.27, 2.33, 13.25], [-8.95, 2.56, 13.57], [-9.44, 5.16, 14.13], [-4.85, 1.45, 14.66], [-6.52, 1.84, 14.73], [-8.95, 1.61, 16.2], [-7.27, 1.99, 16.27], [-7.02, 3.5, 16.8], [-6.52, 0.89, 17.37], [-4.85, 1.12, 17.68], [-7.27, 4.66, 17.92], [-8.95, 4.89, 18.24], [-9.44, 2.27, 18.8], [-4.84, 3.78, 19.35], [-6.52, 4.17, 19.38], [-8.93, 3.96, 20.84], [-7.25, 4.36, 20.93], [-6.86, 0.63, 21.45], [-6.52, 3.27, 22.04], [-4.88, 3.56, 22.44], [-7.23, 1.79, 22.55], [-8.94, 1.81, 22.64], [-9.61, 4.34, 23.44], [-5.02, 1.07, 24.34], [-6.65, 1.49, 24.12], [-4.12, 2.26, 6.92], [-2.62, 2.62, 7.34], [-2.03, 4.1, 7.45], [-1.67, 1.46, 8.08], [-14.52, 1.68, 8.32], [-2.42, 0.01, 8.6], [-4.1, 0.19, 8.89], [-4.63, 2.77, 9.55], [-0.0, 4.31, 10.0], [-1.68, 4.71, 10.06], [-4.1, 4.51, 11.54], [-2.43, 4.88, 11.61], [-2.17, 1.17, 12.14], [-1.68, 3.77, 12.7], [-0.0, 4.01, 13.01], [-2.43, 2.33, 13.25], [-4.1, 2.56, 13.57], [-4.59, 5.16, 14.13], [-0.0, 1.45, 14.66], [-1.68, 1.84, 14.73], [-4.1, 1.61, 16.2], [-2.43, 1.99, 16.27], [-2.17, 3.5, 16.8], [-1.68, 0.89, 17.37], [-0.0, 1.12, 17.68], [-2.43, 4.66, 17.92], [-4.1, 4.89, 18.24], [-4.59, 2.27, 18.8], [-0.02, 3.78, 19.32], [-1.69, 4.2, 19.42], [-4.11, 3.93, 20.93], [-2.45, 4.42, 20.98], [-2.41, 0.78, 21.39], [-1.67, 3.34, 22.12], [-14.52, 3.5, 22.36], [-2.47, 1.84, 22.66], [-4.11, 2.2, 23.21], [-4.68, 4.75, 23.59], [0.0, 1.02, 24.18], [-1.66, 1.18, 23.94], [-13.82, 2.26, 6.92], [-12.32, 2.62, 7.34], [-11.73, 4.1, 7.45], [-11.37, 1.46, 8.08], [-9.67, 1.68, 8.32], [-12.12, 0.01, 8.6], [-13.8, 0.19, 8.89], [-14.33, 2.77, 9.55], [-9.7, 4.31, 10.0], [-11.38, 4.71, 10.06], [-13.8, 4.51, 11.54], [-12.13, 4.88, 11.61], [-11.87, 1.17, 12.14], [-11.37, 3.77, 12.7], [-9.7, 4.01, 13.01], [-12.12, 2.33, 13.25], [-13.8, 2.56, 13.57], [-14.29, 5.16, 14.13], [-9.7, 1.45, 14.66], [-11.37, 1.84, 14.73], [-13.8, 1.61, 16.2], [-12.12, 1.99, 16.27], [-11.87, 3.5, 16.8], [-11.37, 0.89, 17.37], [-9.7, 1.12, 17.68], [-12.12, 4.66, 17.92], [-13.8, 4.89, 18.24], [-14.29, 2.27, 18.8], [-9.69, 3.79, 19.31], [-11.37, 4.16, 19.39], [-13.8, 3.87, 20.84], [-12.14, 4.25, 20.92], [-11.93, 0.53, 21.52], [-11.38, 3.13, 22.0], [-9.68, 3.28, 22.22], [-12.05, 1.67, 22.67], [-13.66, 2.17, 23.11], [-14.02, 4.79, 23.29], [-9.47, 0.7, 23.88], [-11.18, 1.2, 24.1], [-5.0, 1.24, 37.95], [-1.75, 3.85, 37.95], [-2.34, 1.25, 37.0], [-4.42, 3.85, 37.0], [-7.01, 5.16, 36.73], [-7.02, 2.55, 36.73], [-1.59, 3.85, 35.41], [-5.16, 1.25, 35.41], [-6.08, 3.86, 34.14], [-7.95, 1.25, 34.13], [-3.38, 2.55, 34.1], [-3.38, 5.16, 34.1], [-5.2, 1.24, 32.73], [-1.56, 3.86, 32.73], [-2.46, 1.25, 31.38], [-4.3, 3.86, 31.38], [-7.01, 5.16, 31.38], [-7.01, 2.55, 31.38], [-1.6, 3.83, 30.01], [-5.33, 1.22, 29.84], [-6.06, 3.82, 28.6], [-7.89, 1.28, 28.49], [-3.41, 2.48, 28.61], [-3.43, 5.09, 28.6], [-5.09, 1.1, 26.82], [-1.56, 3.8, 27.37], [-2.3, 1.15, 26.08], [-4.46, 3.73, 25.75], [-7.79, 0.33, 25.54], [-7.06, 2.93, 25.86], [-12.28, 1.24, 37.95], [-9.02, 3.85, 37.95], [-9.61, 1.25, 37.0], [-11.69, 3.85, 37.0], [-14.29, 5.16, 36.73], [-14.29, 2.55, 36.73], [-8.87, 3.85, 35.41], [-12.43, 1.25, 35.41], [-13.36, 3.86, 34.14], [-0.68, 1.25, 34.13], [-10.65, 2.55, 34.1], [-10.65, 5.16, 34.1], [-12.47, 1.24, 32.73], [-8.83, 3.86, 32.73], [-9.73, 1.25, 31.38], [-11.58, 3.86, 31.38], [-14.29, 5.16, 31.38], [-14.29, 2.55, 31.38], [-8.75, 3.87, 30.03], [-12.46, 1.25, 30.12], [-13.19, 3.84, 28.62], [-0.64, 1.23, 28.81], [-10.63, 2.63, 28.85], [-10.61, -0.0, 28.79], [-12.57, 1.24, 27.56], [-8.83, 3.99, 27.38], [-10.23, 1.63, 26.34], [-12.33, 4.06, 24.65], [-14.25, 5.12, 26.22], [-14.23, 2.53, 26.17]], "largest_force_eV_per_A": 0.033}, "notes_on_the_results": {"warnings": ["The joined cell has rearranged, moving an atom of Y in YRh₂ by 1.5 Å, and another search could end elsewhere.", "The crystals have begun to react or mix, and the values include that. These atoms have lost at least half of their shortest bonds to their own crystal, and are bonded to the other: 1 Y of YRh₂ (from Rh to O)."]}, "run_times": ["structure search with the learned potential PET-MAD and D3 (180 atoms): 549 s on 16 vCPUs (AMD EPYC).", "r²SCAN+rVV10 potentials and edges of a bulk crystal in our DFT code (10 atoms): 12 s on 16 vCPUs (AMD EPYC).", "HSE06 band edges of a bulk crystal in our DFT code (10 atoms): 7 s on 16 vCPUs (AMD EPYC).", "r²SCAN+rVV10 relaxation of a slab in our DFT code, 7 runs (60 to 180 atoms): 107 to 1,121 s each on 16 vCPUs (AMD EPYC, Intel Xeon).", "r²SCAN+rVV10 single point of a slab in our DFT code, 7 runs (60 to 180 atoms): 58 to 370 s each on 16 vCPUs (AMD EPYC, Intel Xeon)."]}